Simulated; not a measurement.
{"formula": "TaO2", "space_group": "Pbca", "property": "plasma frequency and Fermi velocity", "method": {"name": "r²SCAN", "program": "The DFT code and BoltzTraP2 26.3.1", "known_error": "In our tests on 28 metals, its plasma frequencies missed the measured ones by 13% in the median and were mostly too high, most of all in the magnets Fe and FeSn, at 1.7 and 2.6 times the measured."}, "notes": ["BoltzTraP2 interpolated the bands from 846 irreducible k-points. The sums over the Fermi surface are at 300 K, without spin–orbit coupling. The plasma frequency is Drude's, unscreened. All electrons are taken to have one mean free path λ, which isn't calculated. Correlations that make electrons heavier are left out."], "caution": "Some of these results are doubtful; see the notes after them.", "structure": {"cell": {"a": 5.293, "b": 9.224, "c": 5.696}, "sites": [["Ta", "8c", 0.0934, 0.1207, 0.111], ["O", "8c", 0.0707, 0.7417, 0.1083], ["O", "8c", 0.2543, 0.5027, 0.3606]], "relaxed_in": "r²SCAN", "starting_structure": "a guess, made by putting other elements into another crystal's structure, and relaxing or resizing it with learned potentials"}, "values": {"plasma_frequency_eV": 0.45, "rms_fermi_velocity_1e5_m_per_s": 1.61, "resistivity_times_mean_free_path_1e-16_ohm_m2": 473, "lowest_plasma_frequency_eV": 0.33, "highest_plasma_frequency_eV": 0.57, "resistivity_times_mean_free_path_along_best_axis_1e-16_ohm_m2": 299, "resistivity_times_mean_free_path_along_worst_axis_1e-16_ohm_m2": 706}, "ground_state": {"method": "r²SCAN", "program": "dft", "energy_above_hull_meV_per_atom": 50, "magnetic_order": "none"}, "notes_on_the_results": {"notes": ["The plasma frequency is 0.57 eV along b, 0.43 along c and 0.33 along a, with a root mean square of 0.45.", "The resistivity times λ is 299 × 10⁻¹⁶ Ω m² along b, 633 along c and 706 along a, with a harmonic mean of 473.", "In this method it has few carriers, whose number rests on a slight overlap of the bands, so these figures are only rough.", "The remaining notes are on the crystal's structure and ground state.", "Another structure of this formula, in space group I4_1/a, lies 11 meV per atom below the crystal.", "The ground state's bands, in r²SCAN, touch or overlap only slightly, and that functional can close a real gap.", "Spin–orbit coupling takes the ground state's density of states at the Fermi level from 0.05 to 0.01 per eV per atom."]}, "run_times": {"this_property": ["r²SCAN single point with band energies, 7 runs (24 atoms, 150 k-points): from 12 s (bands at 60 k-points) to 88 s (bands at 340 k-points) on 16 vCPUs, summing to 3.8 min.", "BoltzTraP2, band interpolation and Boltzmann transport, 4 runs (24 atoms, 5 bands): from 3 s (60 irreducible k-points) to 8 s (846 irreducible k-points) on 4 vCPUs (AMD EPYC), summing to 17 s.", "Together these used 61 vCPU-minutes."]}}